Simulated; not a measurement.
{"formula": "Au2B2SeS3", "space_group": "C2", "property": "band gap", "method": {"name": "HSE06, without phonons or spin–orbit coupling, but for the values that name the coupling", "program": "dft", "known_error": "In our tests on 150 semiconductors to which it gave 1 to 4 eV, HSE06 missed the measured gap by 0.3 eV on average, and was up to about 1 eV too narrow in ionic ones."}, "notes": ["HSE06's band edges were sought on its k-mesh, at points where the ground state's bands lie at or near their edges, and where its own levels pointed to a narrower gap. So a place that symmetry doesn't fix is usually taken from those bands, and is only rough.", "The change that spin–orbit coupling makes to the gap is from HSE06 made self-consistent with it.", "In our tests on 16 gaps under 4 eV, HSE06 with the coupling was 0.2 eV narrower than measured on average, and it can be 1 eV narrower in an ionic crystal.", "Coordinates of k are in the reciprocal axes of the conventional cell."], "caution": "The crystal's structure or ground state is in some doubt; see the notes after the results.", "structure": {"cell": {"a": 10.581, "b": 5.369, "c": 5.576, "beta": 122.32}, "sites": [["Au", "4c", 0.1214, 0, 0.8038], ["B", "4c", 0.1324, 0.5211, 0.3888], ["Se", "2a", 0, 0.7155, 0], ["S", "2b", 0, 0.3689, 0.5], ["S", "4c", 0.2295, 0.2528, 0.3184]], "relaxed_in": "r²SCAN", "starting_structure": "a guess, made by putting other elements into a known structure and scaling its cell"}, "values": {"band_gap_eV": 2.26, "gap_type": "indirect", "valence_top_at": "near k = (0.77, 0, −0.34)", "conduction_bottom_at": "Γ", "least_direct_gap_eV": 2.45, "least_direct_gap_at": "Γ", "band_gap_with_spin_orbit_eV": 2.1, "least_direct_gap_with_spin_orbit_eV": 2.36}, "ground_state": {"method": "r²SCAN", "program": "dft", "energy_above_hull_meV_per_atom": 252, "band_gap_eV": 1.7, "band_gap_with_spin_orbit_eV": 1.55, "magnetic_order": "none"}, "notes_on_the_results": {"notes": ["The remaining notes are on the crystal's structure and ground state.", "The crystal's relaxation moved far from the starting structure.", "Started from a learned potential's guess instead, DFT relaxes the crystal into another form, with space group C2 and 16.65 Å³ per atom, which is 5 meV per atom lower, and which the energy above the hull doesn't count."]}, "run_times": {"this_property": ["HSE06 single point with band energies, 2 runs (8 atoms): 11 s (3×3×3 k-mesh, bands at 2 k-points) and 26 s (75 k-points, bands at 7 k-points) on 16 vCPUs (AMD EPYC).", "HSE06+SOC single point with band energies (8 atoms, 3×3×3 k-mesh, bands at 2 k-points): 66 s on 16 vCPUs (AMD EPYC).", "Together these used 27 vCPU-minutes."]}}